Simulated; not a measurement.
{"material": "Pbcn Mo₂C(010) on I-42d MgGeAs₂(101)", "family": "metals on semiconductors and insulators", "design": {"substrate": "MgGeAs2", "film": "Mo2C", "fit": 1}, "method": "One abrupt interface between two stoichiometric slabs in vacuum, at 0 K, with the film strained to the substrate. Indices are on the axes of each space group's standard setting. Each crystal was relaxed beforehand in r²SCAN+rVV10 in VASP. The learned potential PET-MAD ranked its faces and endings, and with D3 chose the arrangement, and but for magnetic metals and some other magnets set the film's thinning and inner displacements and each slab's far face, which DFT holds as they are. r²SCAN+rVV10 in our DFT code (PAW, 480 eV, dipole correction) relaxed up to 6 Å on each side of the interface, and the same atoms of each slab alone, for up to three pairs of endings. The values are those of the pair whose joined cell has the lowest energy in that DFT, once their unlike far faces are allowed for. The joined cells have the same atoms, and what one far face costs more than another is taken from single points of the same method, on slabs as wide as one repeat of the ending, which have those far faces, as the potential relaxed them, under the same top. Band edges are those of the unstrained bulk crystals in HSE06, plus any spin–orbit shift, lined up by the atoms' potentials in each slab's middle, and followed to the interface along any field there. The spin–orbit shifts of MgGeAs₂ are from r²SCAN in VASP.", "check_against_measurements": {"summary": "The barriers were compared with published measurements on 249 pairs, whatever face was measured and with a pair's two barriers related by its measured gap, and were 0.45 eV off for electrons and 0.53 for holes (root mean square), with the largest misses on wide gaps. Their differences between two substrates under one metal beat predicting none, though for electrons only narrowly without the gaps of over 5 eV, but those between two metals on one substrate didn't: they were 0.44 eV off against 0.38, though 70% of those measured at 0.2 eV or more had the right sign. The works were compared with those of 62 pairs, mostly from liquid drops on ceramics or glass and then raised by 28% (the median by which the solid metals' calculated surface energies exceed their liquids' measured surface tensions), and were 0.76 J/m² too high on average, most of all on nitrides, SiC and diamond, and their differences were worse than predicting none (1.04 against 0.54 J/m²). The dipole is unchecked. Where two metals' barriers were calculated to differ by 0.65 eV or more, the measured difference was typically a third of that, so a ranking of metals is the calculation's, and may not hold in real contacts. The 25 electron barriers that were calculated at 0.6 eV or less, with 1.5 eV or more for holes, were 0.5 eV too low on average. About a fifth of the library was added after this comparison: most of its magnets, ordered alloys and semimetals, every crystal of over 24 atoms, and those with Pr, Nd or a noble gas. Eleven electron barriers with those metals, seven of them Cr's, were then 0.77 eV off, or 0.43 without Cr on BN, which was 2.2 eV too low. Three more were stopped unfinished.", "properties": {"electron barrier": {"bar": "missed, with an error in a change of substrate of 0.63 eV, against a bar of 0.40 and 1.31 for predicting no change", "least_change_taken_as_resolved": "0.65 eV"}, "hole barrier": {"bar": "missed, with an error in a change of substrate of 0.80 eV, against a bar of 0.40 and 1.71 for predicting no change", "least_change_taken_as_resolved": "0.8 eV"}}, "failed": {"a barrier's change between two metals on one substrate": "an error of 0.44 eV, against a bar of 0.40 and 0.38 for predicting no change", "work of separation": "an error in a change of 1.04 J/m², against a bar of 0.45 and 0.54 for predicting no change"}}, "known_limit": "Against measurements of liquid metals on crystals with a gap, this method's works of separation did worse than predicting no change. They are those of ideal, clean faces, and can be many times the measured ones, above all on diamond, SiC and nitrides. Our DFT code often warns that a k-mesh, which is shifted off Γ, lacks the crystal's symmetry. For 107 bulk crystals with that warning, the HSE06 gaps were within 0.1 eV of VASP's. Its effect on the slabs is untested.", "warnings": ["Nothing tests how far the two crystals would react in time, or whether this interface could be grown. Other faces, endings or oxygen contents can give very different values."], "caution": "Some of these results are doubtful; see the notes after them.", "substrate": {"formula": "MgGeAs2", "space_group": "I-42d", "lattice_lengths_A": [5.944, 5.944, 11.071], "face": "(101)", "cells_in_the_ending": 2, "outer_planes_before_relaxing": "As, Mg₂ at 0.7 Å, As₂ at 1.4 Å, Ge₂ at 2.0 Å", "on_the_relaxed_bare_face": "each element's outermost atom lies at a depth of 0.0 Å for As, 0.7 Å for Mg and 1.3 Å for Ge", "hse06_gap_eV": 1.51, "r2scan_rvv10_gap_without_spin_orbit_coupling_eV": 1.25, "spin_orbit_coupling_included": true, "bare_ionisation_energy_eV": 4.98, "bare_electron_affinity_eV": 3.47}, "film": {"formula": "Mo2C", "space_group": "Pbcn", "lattice_lengths_A": [4.721, 6.046, 5.207], "face": "(010)", "cells_in_the_ending": 1, "outer_planes_before_relaxing": "Mo₂C, Mo₂C at 1.5 Å", "on_the_relaxed_bare_face": "each element's outermost atom lies at a depth of 0.0 Å for C and 0.3 Å for Mo", "note": "The lattice lengths are the unstrained crystal's, and the bare levels the strained film's.", "bare_work_function_eV": 4.16}, "fit": "3 cells of Mo₂C(010) on 2 of MgGeAs₂(101), with [10-1] along [1-1-1], in 74.7 Å² and 152 atoms; the film is strained by +4.0% and −2.6% in the plane and −0.4% along its normal", "values": {"electron_barrier_eV": 1.04, "hole_barrier_eV": 0.47, "work_of_separation_J_per_m2": 2.28, "shortest_distance_across_A": 2.23, "interface_dipole_eV": -0.35}, "standard_errors": {}, "definitions": {"electron_barrier_eV": "The substrate's conduction edge less the Fermi level.", "hole_barrier_eV": "The Fermi level less the substrate's valence edge.", "work_of_separation_J_per_m2": "The energy to part the interface into two relaxed slabs, with the film still strained.", "shortest_distance_across_A": "The shortest distance between an atom of the substrate and one of the film.", "interface_dipole_eV": "How far joining raises the film's levels against the substrate's, from where a common vacuum level puts them."}, "search": ["the learned potential PET-MAD, with D3's dispersion, relaxed 32 placings of 2 pairs of endings, and has a work of separation of 2.37 J/m² for this one", "MgGeAs₂(101) is made neutral by a partly filled outer plane, and ends, before relaxing and in 2 cells of its face, in As, Mg₂ at 0.7 Å, As₂ at 1.4 Å, Ge₂ at 2.0 Å", "Mo₂C ends, before relaxing and in one cell of its face, in Mo₂C, Mo₂C at 1.5 Å"], "other_endings": ["in the same DFT with Mo₂C ending in another arrangement of the same planes, which ranks 0.10 J/m² behind: electron barrier 0.66 eV, hole barrier 0.85 eV, dipole +0.36 eV and work of separation 2.39 J/m², with a bare work function of 4.49 eV for Mo₂C and C–As nearest across (its joined cell's furthest atom, of Mg, moved 1.86 Å; less sure, for a rearranged joined cell, a rearranged bare slab and the start of a reaction or of mixing)"], "bonding": "shortest distance across 2.23 Å (C–Mg, the film's atom first); contacts within 1.17 times their covalent radii and 0.7 Å of both atoms' shortest: C–Mg 2.7 per nm² at 2.23–2.26 Å, Mo–As 12.0 per nm² at 2.47–3.16 Å, Mo–Ge 1.3 per nm² at 2.70 Å, Mo–Mg 4.0 per nm² at 2.79–2.93 Å", "structure": {"cell_A": [[2.972, 6.283, 0.0], [-8.916, 6.283, 0.0], [0.0, 0.0, 50.4]], "symbols": "As Mg Mg As As Ge Ge As As Ge Ge As As Mg Mg As As Mg Mg As As Ge Ge As As Ge Ge As As Mg Mg As As Mg Mg As As Ge Ge As As Ge Ge As As Mg Mg As As Mg Mg As As Ge Ge As As Ge Ge As As Mg Mg As As Mg Mg As As Ge Ge As As Ge Ge As As Mg Mg As C Mo Mo Mo Mo C C Mo Mo Mo Mo C C Mo Mo Mo Mo C C Mo Mo Mo Mo C C Mo Mo Mo Mo C C Mo Mo Mo Mo C C Mo Mo Mo Mo C C Mo Mo Mo Mo C C Mo Mo Mo Mo C C Mo Mo Mo Mo C C Mo Mo Mo Mo C C Mo Mo Mo Mo C", "substrate_atoms": 80, "positions_from_the_learned_potential_A": [[-2.06, 5.87, 6.57], [-2.34, 8.41, 7.42], [0.7, 1.79, 7.92], [-4.09, 4.7, 7.63], [1.59, 4.27, 7.68], [-5.91, 6.5, 8.02], [-0.25, 5.8, 8.33], [-1.83, 1.62, 8.8], [-4.47, 8.33, 8.92], [-2.96, 3.67, 9.64], [-5.84, 10.24, 9.6], [-7.28, 5.84, 10.07], [-1.54, 5.47, 10.32], [-3.02, 7.54, 10.94], [-0.07, 1.37, 10.95], [-4.35, 3.18, 11.59], [-7.22, 9.57, 11.55], [-5.94, 5.16, 12.27], [0.0, 5.16, 12.27], [-4.46, 7.15, 13.05], [1.49, 7.15, 13.05], [-5.94, 9.01, 13.58], [-2.97, 2.72, 13.58], [-1.63, 4.65, 14.23], [-4.61, 10.93, 14.23], [-2.97, 6.57, 14.89], [0.0, 0.29, 14.89], [-7.43, 8.42, 15.41], [-1.49, 8.42, 15.41], [-2.97, 10.41, 16.2], [0.0, 4.13, 16.2], [-4.31, 6.05, 16.85], [1.63, 6.05, 16.85], [-5.94, 7.97, 17.51], [0.0, 7.97, 17.51], [-4.46, 9.97, 18.29], [-1.49, 3.68, 18.29], [-5.94, 11.82, 18.81], [-2.97, 5.54, 18.81], [-1.63, 7.46, 19.47], [-7.58, 7.46, 19.47], [-2.97, 9.38, 20.12], [0.0, 3.1, 20.12], [1.49, 4.95, 20.65], [-4.46, 4.95, 20.65], [-5.94, 6.94, 21.43], [0.0, 6.94, 21.43], [-4.31, 8.86, 22.09], [-1.34, 2.58, 22.09], [-5.94, 10.79, 22.74], [-2.97, 4.5, 22.74], [-7.43, 6.49, 23.53], [-1.49, 6.49, 23.53], [0.0, 2.06, 24.05], [-2.97, 8.35, 24.05], [-4.61, 3.99, 24.71], [1.34, 3.99, 24.71], [-5.94, 5.91, 25.36], [0.0, 5.91, 25.36], [-1.49, 1.48, 25.89], [-4.46, 7.76, 25.89], [-5.94, 9.75, 26.67], [-2.97, 3.47, 26.67], [-7.35, 5.49, 27.33], [-1.28, 5.31, 27.41], [0.19, 1.3, 27.87], [-3.09, 7.15, 28.06], [-7.11, 9.36, 28.9], [-1.82, 9.36, 28.5], [0.26, 4.9, 29.33], [-6.06, 4.94, 29.36], [-4.52, 6.62, 30.25], [1.26, 7.13, 29.52], [-5.95, 8.59, 31.03], [-3.14, 2.74, 30.2], [0.2, 4.03, 31.84], [-4.28, 10.5, 31.46], [-0.54, 1.01, 31.73], [-2.66, 5.11, 31.54], [-1.46, 7.81, 31.94], [-1.93, 6.93, 43.83], [-5.92, 6.57, 43.53], [-2.89, 5.19, 43.52], [-0.54, 6.16, 42.34], [-3.32, 7.69, 42.34], [-4.41, 5.88, 42.35], [-0.94, 4.83, 40.75], [-3.08, 5.22, 40.77], [-5.74, 6.54, 40.76], [-3.29, 7.58, 39.3], [-0.58, 6.27, 39.31], [-3.42, 3.78, 39.3], [-1.93, 6.94, 37.79], [-5.76, 6.6, 37.73], [-3.06, 5.17, 37.75], [-0.59, 6.2, 36.34], [-3.26, 7.66, 36.33], [-4.43, 5.89, 36.29], [-0.93, 4.81, 34.83], [-3.1, 5.29, 34.78], [-5.78, 6.47, 34.74], [-3.46, 7.52, 33.4], [-0.34, 6.18, 33.43], [-3.42, 3.85, 33.26], [-3.91, 11.12, 43.83], [1.01, 4.48, 43.53], [-4.87, 9.38, 43.52], [-5.49, 4.07, 42.34], [-5.3, 11.88, 42.34], [-6.39, 10.07, 42.35], [-2.92, 9.02, 40.75], [-5.06, 9.41, 40.77], [1.2, 4.44, 40.76], [-5.27, 11.77, 39.3], [-5.53, 4.18, 39.31], [-5.4, 7.97, 39.3], [-3.9, 11.11, 37.79], [1.17, 4.49, 37.75], [-5.01, 9.35, 37.75], [-5.55, 4.1, 36.31], [-5.24, 11.85, 36.35], [-6.38, 10.05, 36.33], [-2.93, 9.02, 34.69], [-5.05, 9.41, 34.83], [1.27, 4.4, 34.8], [-5.34, 11.65, 33.47], [-5.42, 4.21, 33.35], [-5.39, 7.96, 33.3], [0.05, 2.74, 43.83], [-0.97, 8.67, 43.53], [-0.9, 1.0, 43.52], [-7.47, 8.26, 42.34], [-1.34, 3.5, 42.34], [0.55, 7.97, 42.35], [-7.87, 6.92, 40.75], [-1.1, 1.03, 40.77], [-0.78, 8.63, 40.76], [-1.31, 3.4, 39.3], [-7.51, 8.37, 39.31], [1.54, 5.88, 39.3], [0.06, 2.72, 37.8], [-0.81, 8.7, 37.72], [-1.09, 0.96, 37.73], [-7.52, 8.27, 36.34], [-1.31, 3.46, 36.39], [0.52, 7.98, 36.26], [-7.87, 6.96, 34.69], [-1.07, 1.06, 34.78], [-0.8, 8.58, 34.68], [-1.46, 3.37, 33.54], [-7.34, 8.5, 33.34], [1.64, 5.85, 33.23]], "relaxed_positions_A": [[-2.06, 5.87, 6.57], [-2.34, 8.41, 7.42], [0.7, 1.79, 7.92], [-4.09, 4.7, 7.63], [1.59, 4.27, 7.68], [-5.91, 6.5, 8.02], [-0.25, 5.8, 8.33], [-1.83, 1.62, 8.8], [-4.47, 8.33, 8.92], [-2.96, 3.67, 9.64], [-5.84, 10.24, 9.6], [-7.28, 5.84, 10.07], [-1.54, 5.47, 10.32], [-3.02, 7.54, 10.94], [-0.07, 1.37, 10.95], [-4.35, 3.18, 11.59], [-7.22, 9.57, 11.55], [-5.94, 5.16, 12.27], [0.0, 5.16, 12.27], [-4.46, 7.15, 13.05], [1.49, 7.15, 13.05], [-5.94, 9.01, 13.58], [-2.97, 2.72, 13.58], [-1.63, 4.65, 14.23], [-4.61, 10.93, 14.23], [-2.97, 6.57, 14.89], [0.0, 0.29, 14.89], [-7.43, 8.42, 15.41], [-1.49, 8.42, 15.41], [-2.97, 10.41, 16.2], [0.0, 4.13, 16.2], [-4.31, 6.05, 16.85], [1.63, 6.05, 16.85], [-5.94, 7.97, 17.51], [0.0, 7.97, 17.51], [-4.46, 9.97, 18.29], [-1.49, 3.68, 18.29], [-5.94, 11.82, 18.81], [-2.97, 5.54, 18.81], [-1.63, 7.46, 19.47], [-7.58, 7.46, 19.47], [-2.97, 9.38, 20.12], [0.0, 3.1, 20.12], [1.49, 4.95, 20.65], [-4.46, 4.95, 20.65], [-5.94, 6.94, 21.43], [0.0, 6.94, 21.43], [-4.31, 8.86, 22.09], [-1.34, 2.58, 22.09], [-5.94, 10.79, 22.74], [-2.97, 4.5, 22.74], [-7.43, 6.49, 23.53], [-1.49, 6.49, 23.53], [0.0, 2.06, 24.05], [-2.97, 8.35, 24.05], [-4.61, 3.99, 24.71], [1.34, 3.99, 24.71], [-5.94, 5.91, 25.36], [0.0, 5.91, 25.36], [-1.49, 1.48, 25.89], [-4.46, 7.76, 25.89], [-5.94, 9.75, 26.67], [-2.97, 3.47, 26.67], [-7.34, 5.48, 27.32], [-1.3, 5.32, 27.41], [0.17, 1.28, 27.86], [-3.11, 7.15, 28.07], [-7.1, 9.31, 28.88], [-1.83, 9.35, 28.5], [0.27, 4.85, 29.29], [-6.06, 4.94, 29.35], [-4.53, 6.63, 30.28], [1.24, 7.08, 29.53], [-6.0, 8.57, 31.04], [-3.14, 2.7, 30.19], [0.11, 4.13, 31.78], [-4.29, 10.48, 31.44], [-0.42, 0.92, 31.66], [-2.71, 5.09, 31.56], [-1.49, 7.83, 31.94], [-1.91, 6.94, 43.88], [-5.91, 6.58, 43.58], [-2.87, 5.2, 43.58], [-0.52, 6.17, 42.39], [-3.3, 7.7, 42.39], [-4.39, 5.89, 42.4], [-0.93, 4.84, 40.81], [-3.06, 5.23, 40.82], [-5.72, 6.55, 40.82], [-3.27, 7.59, 39.36], [-0.56, 6.28, 39.36], [-3.4, 3.79, 39.36], [-1.91, 6.94, 37.82], [-5.72, 6.6, 37.8], [-3.07, 5.19, 37.8], [-0.59, 6.2, 36.36], [-3.22, 7.68, 36.36], [-4.43, 5.92, 36.32], [-0.94, 4.85, 34.82], [-3.11, 5.3, 34.8], [-5.8, 6.46, 34.75], [-3.45, 7.53, 33.44], [-0.31, 6.22, 33.45], [-3.42, 3.85, 33.28], [-3.89, 11.13, 43.88], [1.03, 4.49, 43.58], [-4.85, 9.39, 43.58], [-5.47, 4.08, 42.39], [-5.29, 11.89, 42.39], [-6.37, 10.08, 42.4], [-2.91, 9.03, 40.81], [-5.05, 9.42, 40.82], [1.21, 4.45, 40.82], [-5.25, 11.78, 39.36], [-5.51, 4.19, 39.36], [-5.38, 7.98, 39.36], [-3.88, 11.13, 37.81], [1.21, 4.49, 37.82], [-5.05, 9.38, 37.83], [-5.55, 4.11, 36.34], [-5.22, 11.88, 36.37], [-6.37, 10.07, 36.36], [-2.9, 9.03, 34.74], [-5.05, 9.4, 34.86], [1.27, 4.43, 34.85], [-5.32, 11.66, 33.51], [-5.44, 4.17, 33.39], [-5.41, 7.97, 33.36], [0.07, 2.75, 43.88], [-0.95, 8.68, 43.58], [-0.89, 1.01, 43.58], [-7.46, 8.27, 42.39], [-1.32, 3.51, 42.39], [0.56, 7.98, 42.4], [-7.86, 6.93, 40.81], [-1.08, 1.04, 40.82], [-0.77, 8.64, 40.82], [-1.29, 3.4, 39.36], [-7.5, 8.38, 39.36], [1.55, 5.89, 39.36], [0.06, 2.73, 37.82], [-0.77, 8.7, 37.78], [-1.09, 0.98, 37.8], [-7.53, 8.28, 36.37], [-1.27, 3.48, 36.41], [0.55, 7.99, 36.31], [-7.87, 6.99, 34.7], [-1.06, 1.07, 34.79], [-0.77, 8.61, 34.74], [-1.43, 3.37, 33.55], [-7.37, 8.51, 33.37], [1.67, 5.85, 33.25]], "largest_force_eV_per_A": 0.04}, "notes_on_the_results": {"warnings": ["MgGeAs₂'s bare levels, and so the dipole, are those of its partly filled plane, and may be far from a real surface's. So may the line-up, where the crystals hardly bond.", "The joined cell has rearranged, moving an atom of As in MgGeAs₂ by 1.7 Å, and another search could end elsewhere.", "Alone, the slab of MgGeAs₂ has rearranged, moving an atom of Mg by 2.3 Å. Its bare levels are that slab's, and the work is measured against it.", "The comparison with measurements ranked the pairs of endings by their works of separation less the learned potential's costs of cutting their faces, and wasn't repeated with this ranking."]}, "run_times": ["structure search with the learned potential PET-MAD and D3 (152 atoms): 279 s on 16 vCPUs (AMD EPYC).", "r²SCAN+rVV10 potentials and edges of a bulk crystal in our DFT code (8 atoms): 6 s on 16 vCPUs (AMD EPYC).", "HSE06 band edges of a bulk crystal in our DFT code (8 atoms): 21 s on 16 vCPUs (AMD EPYC).", "r²SCAN+rVV10 relaxation of a slab in our DFT code, 5 runs (72 to 152 atoms): 91 to 644 s each on 16 vCPUs (Intel Xeon).", "r²SCAN+rVV10 single point of a slab in our DFT code, 2 runs (152 atoms): 417 to 650 s each on 60 vCPUs (AMD EPYC, Intel Xeon).", "r²SCAN+rVV10 single point of a slab in our DFT code, 3 runs (72 to 80 atoms): 135 to 325 s each on 16 vCPUs (Intel Xeon).", "r²SCAN+rVV10 single points of two or three slabs that differ in their far faces, for the ranking, in our DFT code (24 to 36 atoms): 258 s on 16 vCPUs (Intel Xeon).", "HSE06 band edges of MgGeAs₂, at listed points and over the zone, in our DFT code (8 atoms): 18 s on 16 vCPUs (AMD EPYC)."]}